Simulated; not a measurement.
{"material": "amorphous Mg₅₆Si₃₃Al₆Ti₅ oxide", "family": "silicate, aluminate and oxynitride glasses", "design": {"Al": 6, "Mg": 56, "Sr": 0, "La": 0, "Y": 0, "Sc": 0, "Ta": 0, "Ti": 5, "nitrogen": 0}, "nominal_atomic_percent": {"Mg": 23.24, "Si": 13.69, "Al": 2.49, "Ti": 2.08, "O": 58.51}, "method": "One small cell of this glass, which a learned potential quenched from the melt. r²SCAN in the DFT code relaxed the atoms without spin, in a cell whose volume the potential had set, and HSE06 was run on the result. A gap lies between a cell's highest filled and lowest empty levels at Γ, so tail and defect states count. The formation energy is from the elements' crystals and O₂ and N₂ molecules, with no correction. The quench is many orders of magnitude faster than any real melt's, and the glass has no hydrogen or pores, so a deposited film may be denser or lighter. This composition may crystallise or unmix when it is really melted.", "check_against_measurements": "None of these values has been checked against measurements.", "atoms_in_the_cell": {"Al": 2, "Mg": 19, "O": 48, "Si": 11, "Ti": 2}, "shows_crystalline_order": false, "formation_energy_ev_per_atom": -2.955, "r2scan_gap_ev": 3.844, "hse06_gap_ev": 5.23, "relaxation": {"converged": true, "steps": 7, "energy_change_ev": -0.096, "largest_force_left_ev_per_angstrom": 0.041}, "structure_from_the_learned_potential": {"cubic_cell_side_angstrom": 9.996, "positions_angstrom": {"Al": [[6.454, 6.68, 2.409], [4.318, 6.36, 5.84]], "Mg": [[3.373, 0.038, 0.358], [5.314, 4.16, 4.166], [2.51, 4.453, 6.763], [9.637, 6.53, 6.203], [6.977, 3.153, 2.005], [8.528, 4.678, 3.882], [5.491, 8.991, 6.614], [0.666, 5.239, 1.409], [8.18, 9.279, 1.593], [3.086, 3.577, 0.969], [7.799, 6.11, 9.136], [0.363, 1.472, 0.147], [9.006, 1.457, 7.273], [4.833, 4.622, 8.553], [2.46, 6.392, 8.853], [3.379, 6.583, 1.523], [6.589, 1.549, 5.943], [1.792, 9.632, 7.477], [0.678, 7.626, 3.808]], "O": [[0.132, 5.573, 3.243], [3.198, 2.032, 4.025], [8.531, 1.059, 0.646], [1.531, 6.968, 0.688], [6.26, 2.774, 0.247], [4.828, 7.127, 2.885], [3.724, 3.1, 7.614], [4.188, 8.065, 5.298], [8.707, 7.216, 7.752], [8.35, 0.229, 3.442], [3.739, 5.197, 0.063], [9.85, 9.827, 7.76], [3.65, 5.025, 4.861], [2.512, 4.867, 2.396], [5.774, 8.061, 8.261], [8.548, 1.826, 5.484], [1.284, 7.832, 8.034], [3.614, 1.665, 1.461], [3.19, 0.575, 8.485], [8.441, 5.055, 5.799], [4.104, 8.187, 0.364], [3.72, 5.912, 7.392], [2.51, 7.981, 3.19], [1.454, 3.539, 5.221], [1.438, 9.784, 0.474], [9.209, 8.109, 5.019], [6.78, 5.009, 2.872], [7.183, 1.247, 7.872], [4.47, 9.835, 3.246], [6.892, 9.475, 5.412], [6.296, 3.505, 5.733], [9.815, 2.605, 8.517], [1.209, 4.885, 8.153], [9.361, 8.325, 9.916], [6.342, 9.59, 0.404], [4.81, 0.864, 6.431], [7.369, 7.994, 3.099], [6.712, 4.949, 7.975], [6.025, 6.049, 5.624], [9.936, 8.491, 2.271], [1.407, 6.356, 5.342], [6.563, 6.976, 0.611], [9.239, 4.975, 9.938], [5.551, 2.392, 3.166], [1.176, 3.375, 0.45], [8.653, 2.875, 3.061], [2.2, 1.252, 6.295], [0.668, 1.311, 4.031]], "Si": [[3.993, 8.322, 3.672], [9.041, 1.612, 3.983], [3.636, 1.544, 7.26], [1.845, 2.002, 4.863], [4.262, 1.443, 2.936], [6.918, 4.881, 6.361], [5.649, 8.18, 9.838], [7.942, 8.869, 4.378], [0.73, 8.383, 0.904], [0.3, 3.998, 9.146], [9.726, 8.306, 8.312]], "Ti": [[7.009, 1.268, 9.661], [1.834, 5.083, 4.119]]}}, "structure_relaxed_by_dft": {"cubic_cell_side_angstrom": 9.996, "positions_angstrom": {"Al": [[6.464, 6.675, 2.38], [4.324, 6.346, 5.837]], "Mg": [[3.38, 0.032, 0.387], [5.331, 4.175, 4.177], [2.509, 4.449, 6.776], [9.629, 6.517, 6.144], [6.979, 3.127, 1.998], [8.528, 4.671, 3.881], [5.514, 8.982, 6.597], [0.658, 5.257, 1.425], [8.168, 9.301, 1.581], [3.096, 3.599, 0.996], [7.805, 6.109, 9.11], [0.351, 1.518, 0.222], [8.975, 1.464, 7.318], [4.841, 4.6, 8.555], [2.457, 6.406, 8.844], [3.365, 6.604, 1.509], [6.583, 1.563, 5.95], [1.749, 9.715, 7.669], [0.703, 7.644, 3.769]], "O": [[0.133, 5.579, 3.259], [3.196, 1.989, 4.056], [8.508, 1.091, 0.657], [1.521, 6.98, 0.677], [6.198, 2.754, 0.258], [4.841, 7.113, 2.863], [3.74, 3.107, 7.581], [4.203, 8.047, 5.282], [8.717, 7.179, 7.708], [8.337, 0.24, 3.436], [3.74, 5.19, 0.059], [9.792, 9.805, 7.745], [3.656, 5.02, 4.849], [2.504, 4.917, 2.412], [5.802, 8.089, 8.259], [8.543, 1.819, 5.513], [1.288, 7.858, 8.037], [3.604, 1.663, 1.49], [3.271, 0.603, 8.514], [8.436, 5.034, 5.794], [4.094, 8.177, 0.337], [3.721, 5.914, 7.392], [2.534, 7.982, 3.15], [1.45, 3.518, 5.238], [1.426, 9.782, 0.378], [9.225, 8.107, 4.973], [6.789, 4.999, 2.846], [7.143, 1.29, 7.91], [4.497, 9.817, 3.226], [6.91, 9.455, 5.408], [6.288, 3.504, 5.735], [9.863, 2.589, 8.541], [1.215, 4.901, 8.159], [9.333, 8.293, 9.886], [6.309, 9.596, 0.435], [4.813, 0.854, 6.41], [7.388, 7.99, 3.066], [6.712, 4.944, 7.969], [6.027, 6.036, 5.612], [9.961, 8.546, 2.24], [1.436, 6.35, 5.318], [6.556, 6.971, 0.584], [9.242, 4.971, 9.93], [5.541, 2.391, 3.179], [1.185, 3.417, 0.479], [8.65, 2.864, 3.082], [2.189, 1.242, 6.342], [0.659, 1.289, 4.059]], "Si": [[4.013, 8.303, 3.66], [9.032, 1.604, 4.015], [3.661, 1.544, 7.257], [1.844, 1.974, 4.9], [4.263, 1.425, 2.956], [6.916, 4.872, 6.36], [5.644, 8.189, 9.829], [7.944, 8.866, 4.355], [0.708, 8.389, 0.854], [0.32, 4.004, 9.15], [9.709, 8.281, 8.277]], "Ti": [[6.97, 1.268, 9.678], [1.838, 5.05, 4.131]]}}, "run_times": ["a learned potential's quench at 7 K/ps in LAMMPS, 4 melts to a run, 4 runs (400 atoms): 2,890 to 4,595 s each on 4 vCPUs (AMD EPYC, Intel Xeon).", "a learned potential's quench of 6 small cells in LAMMPS (82 atoms): 297 s on 4 vCPUs (AMD EPYC).", "r²SCAN relaxation, 6 runs (79 to 82 atoms): 27 to 50 s each on 16 vCPUs (AMD EPYC, Intel Xeon).", "r²SCAN single point, 6 runs (79 to 82 atoms): 5 to 22 s each on 16 vCPUs (AMD EPYC, Intel Xeon).", "HSE06 single point, 6 runs (79 to 82 atoms): 16 to 37 s each on 16 vCPUs (AMD EPYC, Intel Xeon)."]}